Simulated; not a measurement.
{"property": "segregation of a dopant, solute or vacancy to a planar fault", "host": "W", "host_structure": "bcc", "fault": "top of the slip by 1/2[1 1 -1] on (1 1 2)", "guest": "Sn on a site of W", "series": ["Guests on sites of W at the top of the slip by 1/2[1 1 -1] on (1 1 2) in bcc W"], "definition": "A segregation energy is that of the cell with the guest at a site, less that with it at the reference, 11.1 Å from the fault's middle. A negative one means that the fault binds the guest. The crystal has slipped by 0.43 of the vector, where its energy is highest, so a negative one lowers the barrier to slip.", "method": "r²SCAN, with plane waves and PAW, in a fixed periodic cell of 102 sites, in which the faults lie 22 Å apart and the guest 9.0 Å from its images. The learned potential PET-MAD, which knows no charge, relaxed 15 starts, with the guest or its neighbours pushed off each site. r²SCAN relaxed every atom, from each ideal site, keeping each start's symmetry, with each atomic plane's centre held sideways. The plane waves faded out smoothly about a cutoff of 330 eV, with Gaussian smearing of 0.2 eV, and energies are taken to zero width. It was relaxed on 4×4×1 k-points, and its energy is on 7×7×2. The DFT code's search for lower electronic states ran on each final structure, on the coarser mesh, and included magnetic ones. PBEsol and RPBE repeated the main sites as single points on r²SCAN's structures, at 330 and 330 eV. The structures were scaled by 0.995 for PBEsol and 1.009 for RPBE, which brings the pure host to that functional's own volume. There is no spin–orbit coupling, and no vibration or temperature. Neighbours are listed out to 3.35 Å, or to 1.22 times the nearest one's distance if that is more.", "known_errors": "These segregation energies haven't been checked against measurements. Wider or longer cells, or denser k-meshes, moved the energies of ten substitutional solutes in nonmagnetic elemental metals by 0.005 eV (5%) on average, and at most by 0.02. Larger cells weren't tried in compounds. A search with three times the starts and no symmetry changed one of 13 cases drawn at random, none of them an interstitial, by over 0.01 eV. That was Ni in TiN, by 0.06, which can leave its site in several directions. A metal's expansion is an estimate, corrected by the finer mesh's stress and a guessed stiffness, and can differ by 0.05 Å from its relaxed structure's.", "segregation_energy_on_the_site_nearest_the_fault's_middle_eV": {"r2SCAN": -1.126, "PBEsol": -1.096, "RPBE": -1.066}, "agreement": "The methods agree on the sign. They span 0.06, or 5% of their mean size.", "sites": [{"height_ang": -0.75, "segregation_energy_eV": {"r2SCAN": -1.126, "PBEsol": -1.096, "RPBE": -1.066}, "r2SCAN": {"without_the_guest": {"neighbours_ang": "2 W at 2.713, 5 W at 2.743, 1 W at 2.869, 3 W at 3.168", "bader_charge_e": -0.03}, "neighbours_ang": "2 W at 2.750, 3 W at 2.778, 1 W at 2.856, 1 W at 2.902, 1 W at 2.917, 2 W at 3.146, 1 W at 3.172", "move_off_the_site_ang": 0.01, "bader_charge_e": -0.1, "segregation_on_the_coarser_mesh_eV": -1.146}}, {"height_ang": -2.04, "segregation_energy_eV": {"r2SCAN": -0.446, "PBEsol": -0.416, "RPBE": -0.407}, "r2SCAN": {"without_the_guest": {"neighbours_ang": "1 W at 2.736, 4 W at 2.743, 2 W at 2.747, 1 W at 2.869, 1 W at 3.162, 4 W at 3.169", "bader_charge_e": 0.03}, "neighbours_ang": "2 W at 2.806, 4 W at 2.823, 1 W at 2.843, 1 W at 2.849, 2 W at 3.129, 3 W at 3.200", "move_off_the_site_ang": 0.07, "bader_charge_e": -0.07, "segregation_on_the_coarser_mesh_eV": -0.482}}, {"height_ang": -3.34, "segregation_energy_eV": {"r2SCAN": 0.126}, "r2SCAN": {"without_the_guest": {"neighbours_ang": "1 W at 2.732, 2 W at 2.738, 5 W at 2.745, 1 W at 3.158, 2 W at 3.163, 3 W at 3.170", "bader_charge_e": 0.01}, "neighbours_ang": "1 W at 2.792, 3 W at 2.805, 4 W at 2.811, 1 W at 3.144, 3 W at 3.156, 2 W at 3.162", "move_off_the_site_ang": 0.01, "bader_charge_e": -0.04, "segregation_on_the_coarser_mesh_eV": 0.086}}, {"height_ang": -9.8, "segregation_energy_eV": {"r2SCAN": 0.018}, "r2SCAN": {"without_the_guest": {"neighbours_ang": "8 W at 2.744, 6 W at 3.169", "bader_charge_e": 0.0}, "neighbours_ang": "7 W at 2.808, 1 W at 2.811, 5 W at 3.160, 1 W at 3.165", "move_off_the_site_ang": 0.0, "bader_charge_e": -0.04, "segregation_on_the_coarser_mesh_eV": -0.004}}, {"height_ang": -11.09, "role": "the reference", "stands_at_eV": 0.0, "r2SCAN": {"without_the_guest": {"neighbours_ang": "8 W at 2.744, 6 W at 3.169", "bader_charge_e": 0.0}, "neighbours_ang": "8 W at 2.808, 6 W at 3.161", "move_off_the_site_ang": 0.0, "bader_charge_e": -0.04}}], "relaxation_volume_at_the_reference_from_the_cell's_pressure_r2SCAN_ang3": 3.4, "clean_fault_r2SCAN": {"energy_mJ_per_m2": 2019, "expansion_along_the_normal_ang": 0.19, "volume_for_each_site_ang3": 16.05}, "perfect_crystal_r2SCAN": {"space_group": "Im-3m (229)", "unstrained_cell_to_which_the_indices_refer": {"a_ang": 3.169, "b_ang": 3.169, "c_ang": 3.169, "alpha": 90.0, "beta": 90.0, "gamma": 90.0}, "bulk_modulus_at_fixed_shape_and_sites_GPa": 319}, "structures_r2SCAN": {"about": "The atoms are those nearest the guest, in Å from it, with z along the fault's normal.", "cell_ang": [[0.0, -8.963, 0.0], [8.233, 4.482, 0.0], [0.65, -2.241, 22.181]], "at_a_height_of_-0.75_ang": ["Sn 0.000 0.000 0.000", "W -0.304 2.280 1.505", "W -0.303 -2.283 1.504", "W -0.932 2.271 -1.297", "W -0.935 -2.271 -1.298", "W 0.921 -0.001 -2.623", "W 0.636 0.000 2.784", "W 2.902 -0.001 -0.016", "W -2.917 0.001 -0.007", "W 1.819 -2.221 -1.284", "W 1.823 2.221 -1.283", "W -1.845 0.001 -2.580", "W -2.124 -0.001 2.816", "W 2.482 2.273 1.514", "W 2.486 -2.270 1.514", "W -3.009 -2.252 1.507", "W -3.016 2.254 1.506", "W 3.369 0.001 2.771", "W -0.008 4.481 -0.038", "W -0.013 2.244 -3.882", "W -0.013 -2.243 -3.882", "W -3.667 2.232 -1.301", "W -3.669 -2.231 -1.301", "W 3.666 0.000 -2.605", "W -1.192 2.244 4.092", "W -1.191 -2.243 4.093", "W 1.554 2.245 4.091", "W 1.555 -2.245 4.092"], "at_the_reference": ["Sn 0.000 0.000 0.000", "W 0.927 2.295 1.325", "W -0.927 -2.295 -1.325", "W 0.927 -2.296 1.325", "W 0.928 0.000 -2.650", "W 2.808 0.000 0.001", "W -0.928 0.000 2.650", "W -0.927 2.296 -1.325", "W -2.808 0.000 -0.001", "W 1.833 -2.228 -1.290", "W -1.833 2.228 1.290", "W 1.834 2.227 -1.290", "W -1.834 -2.227 1.290", "W 1.827 0.000 2.582", "W -1.827 0.000 -2.582", "W 3.651 -2.241 1.304", "W -3.651 2.241 -1.304", "W 3.651 2.242 1.304", "W -3.651 -2.242 -1.304", "W 0.000 4.482 0.000", "W -3.667 0.000 2.597", "W 3.667 0.000 -2.597", "W -0.001 -2.250 -3.894", "W 0.001 2.250 3.894", "W 0.000 2.249 -3.894", "W 0.000 -2.249 3.894"]}, "run_times": ["r²SCAN relaxation of the perfect crystal, in the DFT code (1 atoms): 11 s on 8 vCPUs (AMD EPYC).", "r²SCAN single points of the perfect crystal, in the DFT code (17 atoms): 306 s on 8 vCPUs (AMD EPYC).", "r²SCAN relaxations and single points along a slip, in the DFT code, 2 runs (17 atoms): 165 to 1,400 s each on 16 vCPUs (AMD EPYC).", "a search of a guest's sites and forms on the learned potential PET-MAD (102 atoms): 47 s on 16 vCPUs (AMD EPYC).", "r²SCAN runs of the wide cell without a guest, in the DFT code, 2 runs (102 atoms): 106 to 457 s each on 16 vCPUs (AMD EPYC).", "r²SCAN relaxation and single point of a guest at one site, in the DFT code, 5 runs (102 atoms): 730 to 1,749 s each on 16 vCPUs (AMD EPYC, Intel Xeon).", "PBEsol search for the perfect crystal's volume, in the DFT code (1 atoms): 5 s on 8 vCPUs (AMD EPYC).", "PBEsol single points on r²SCAN's structures, in the DFT code, 3 runs (102 atoms): 663 to 671 s each on 16 vCPUs (Intel Xeon 6975P-C).", "RPBE search for the perfect crystal's volume, in the DFT code (1 atoms): 5 s on 8 vCPUs (AMD EPYC).", "RPBE single points on r²SCAN's structures, in the DFT code, 3 runs (102 atoms): 587 to 1,025 s each on 16 vCPUs (AMD EPYC 9755, Intel Xeon 6975P-C)."]}